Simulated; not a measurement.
{"title": "Ordered monolayers of R–SH (R = dodecyl) on bare Nb(110)", "method": "Plane-wave PAW DFT in VASP 6.6.1, at 0 K with no vibrations. rev-vdW-DF2 relaxed the structures, and r²SCAN+rVV10, optB88-vdW and BEEF-vdW are single points on those. The three vdW-DFs use VASP's recommended PAW datasets at 500 eV, and r²SCAN+rVV10 harder ones at 600 eV. The single points have real-space projectors, a dipole correction and on a metal a finer mesh of k-points than the relaxations. Smearing is Gaussian, of 0.15 eV on a metal and otherwise 0.03, and energies are extrapolated to none. At each density, rigid molecules with extended chains were packed from random starts, the learned potential PET-MAD-S with D3 relaxed and varied the best of those, and DFT relaxed the lowest few. The free molecule is the lowest of up to four conformers, with its chain extended.", "known_errors": "This kind of calculation missed our marks against measured monolayers, each of which was compared at its measured density, or else at the one with the lowest energy per molecule. For 33 layers the change of work function was off by 0.5 to 0.6 eV (69 to 87%, by the functional), mostly too negative, which is about as poor as guessing one value. Only 8 of those were measured from a clean face, and there rev-vdW-DF2 was off by 0.4 eV (56%). The tilts of 22 were off by 23° (109%), mostly too large. The thicknesses of 13 were off by 18%, and the densities of 18 by 19%, both mostly too small. The energies are unchecked. A second, harder search of 55 random layers found a packing over 0.1 eV lower for 3 of them, by up to 0.3 eV (16%). It moved their changes of work function, which depend strongly on the packing, by about 0.14 eV (12%) on average, and by up to 1.6 eV. Finer k-points moved 16 layers' energies by at most 0.02 eV (0.3% on average). The layer is a perfect crystal with at most three molecules in its cell, on a flat face. So small a cell can space the heads unevenly, which overstates a layer's crowding. A real layer has disordered chains, domains and pinholes, and may rebuild the face, as thiolates do on Cu, Ag and Au by binding adatoms. The search started from the stated form of the head, with acidic protons free to move, so another form may be lower. No barrier to forming the layer, or to its falling apart, was calculated. The energies leave out the entropy that a gas loses on binding, and any solvent, so they don't by themselves say which density forms. ", "face": {"name": "bare Nb(110)", "made": "The slab was cut from the bulk crystal, with 4 atomic layers. The lowest 2 are held at the bulk's places. It keeps the lattice constants of r²SCAN+rVV10, and was relaxed again in each layer's own cell."}, "molecule": {"formula": "C₁₂H₂₆S", "smiles": "SCCCCCCCCCCCC", "R": "dodecyl"}, "equation": "R–SH → RS* + ½ H₂", "notation": "* marks what is on the face, and a negative energy is downhill from the clean face and the gas. A tilt is from the face's normal, and the thickness runs from the clean face's highest atom to each molecule's highest, both other than H, and is averaged over the cell's molecules. The change of work function is that of the vacuum level over the face, against that under the slab.", "layers": [{"molecules_per_nm²": 5.21, "area_per_molecule_Å²": 19.2, "molecules_in_the_cell": 2, "k_points": "5×9", "energy_of_the_equation_per_molecule_eV": {"rev-vdW-DF2": -3.48, "r²SCAN+rVV10": -3.71, "optB88-vdW": -3.84, "BEEF-vdW": -2.98}, "energy_per_area_in_rev-vdW-DF2_eV_per_nm²": -18.1, "change_of_work_function_eV": {"rev-vdW-DF2": -2.29, "r²SCAN+rVV10": -2.46, "optB88-vdW": -2.25, "BEEF-vdW": -2.17}, "work_function_of_the_clean_slab_eV": {"rev-vdW-DF2": 4.68, "r²SCAN+rVV10": 4.68, "optB88-vdW": 4.7, "BEEF-vdW": 4.68}, "tilt_of_each_tail_degrees": [25, 25], "thickness_Å": 16.1, "gauche_bonds_within_the_cell's_tails": 0, "each_molecule's_bonds_to_the_face_Å": ["S–Nb 2.43, S–Nb 2.44, S–Nb 2.63, S–Nb 2.98", "S–Nb 2.45, S–Nb 2.49, S–Nb 2.66, S–Nb 3.13"], "packings_relaxed_with_the_potential": 80, "DFT's_other_packings_above_it_eV_per_molecule": [0.01, 0.02]}, {"molecules_per_nm²": 4.34, "area_per_molecule_Å²": 23.0, "molecules_in_the_cell": 1, "k_points": "8×10", "energy_of_the_equation_per_molecule_eV": {"rev-vdW-DF2": -3.69, "r²SCAN+rVV10": -3.93, "optB88-vdW": -4.01, "BEEF-vdW": -3.26}, "energy_per_area_in_rev-vdW-DF2_eV_per_nm²": -16.0, "change_of_work_function_eV": {"rev-vdW-DF2": -2.13, "r²SCAN+rVV10": -2.28, "optB88-vdW": -2.1, "BEEF-vdW": -2.01}, "work_function_of_the_clean_slab_eV": {"rev-vdW-DF2": 4.68, "r²SCAN+rVV10": 4.67, "optB88-vdW": 4.71, "BEEF-vdW": 4.68}, "tilt_of_each_tail_degrees": [38], "thickness_Å": 14.3, "gauche_bonds_within_the_cell's_tails": 0, "each_molecule's_bonds_to_the_face_Å": ["S–Nb 2.43, S–Nb 2.44, S–Nb 2.73, S–Nb 2.77"], "packings_relaxed_with_the_potential": 56, "DFT's_other_packings_above_it_eV_per_molecule": [0.02, 0.03]}, {"molecules_per_nm²": 3.72, "area_per_molecule_Å²": 26.9, "molecules_in_the_cell": 2, "k_points": "4×9", "energy_of_the_equation_per_molecule_eV": {"rev-vdW-DF2": -3.67, "r²SCAN+rVV10": -3.9, "optB88-vdW": -3.98, "BEEF-vdW": -3.28}, "energy_per_area_in_rev-vdW-DF2_eV_per_nm²": -13.7, "change_of_work_function_eV": {"rev-vdW-DF2": -1.9, "r²SCAN+rVV10": -2.03, "optB88-vdW": -1.87, "BEEF-vdW": -1.79}, "work_function_of_the_clean_slab_eV": {"rev-vdW-DF2": 4.69, "r²SCAN+rVV10": 4.68, "optB88-vdW": 4.71, "BEEF-vdW": 4.68}, "tilt_of_each_tail_degrees": [48, 46], "thickness_Å": 12.8, "gauche_bonds_within_the_cell's_tails": 0, "each_molecule's_bonds_to_the_face_Å": ["S–Nb 2.43, S–Nb 2.46, S–Nb 2.73, S–Nb 2.79", "S–Nb 2.43, S–Nb 2.44, S–Nb 2.71, S–Nb 2.79"], "packings_relaxed_with_the_potential": 78, "DFT's_other_packings_above_it_eV_per_molecule": [0.06, 0.13]}], "between_the_densities": {"molecules_per_nm²_with_the_lowest_energy_per_molecule": {"rev-vdW-DF2": 4.34, "r²SCAN+rVV10": 4.34, "optB88-vdW": 4.34, "BEEF-vdW": 3.72}, "one_density_is_within_0.05_eV_of_the_lowest_in_every_method": true, "energy_of_each_added_molecule_eV": {"from 3.72 to 4.34 per nm²": {"rev-vdW-DF2": -3.8, "r²SCAN+rVV10": -4.1, "optB88-vdW": -4.2, "BEEF-vdW": -3.1}, "from 4.34 to 5.21 per nm²": {"rev-vdW-DF2": -2.4, "r²SCAN+rVV10": -2.6, "optB88-vdW": -3.0, "BEEF-vdW": -1.6}}, "note": "An added molecule's energy is a small difference between two layers, which magnifies their errors several times."}, "structure_of_one_layer": {"molecules_per_nm²": 4.34, "cell_Å": [[0.951, 5.379, 0.0], [-3.804, 2.69, 0.0], [0.0, 0.0, 42.0]], "atoms_Å": ["Nb -2.85 4.03 1.00 held", "Nb -1.90 5.38 3.33 held", "Nb -1.87 1.39 5.63", "Nb -0.94 2.69 8.13", "Nb 0.00 4.03 1.00 held", "Nb 0.00 0.00 3.33 held", "Nb -2.85 4.04 5.70", "Nb -1.82 5.49 7.91", "Nb -1.90 1.34 1.00 held", "Nb -0.95 2.69 3.33 held", "Nb -0.03 3.99 5.64", "Nb -0.07 -0.10 7.91", "S -2.83 4.03 9.58", "C -2.97 4.23 11.43", "C -4.32 3.78 11.95", "C -4.52 4.18 13.41", "C -5.87 3.75 13.99", "C -6.07 4.22 15.43", "C -7.42 3.80 16.03", "C -7.61 4.28 17.47", "C -8.94 3.86 18.08", "C -9.13 4.34 19.52", "C -10.45 3.90 20.15", "C -10.64 4.38 21.59", "C -11.95 3.89 22.21", "H -2.80 5.31 11.60", "H -2.13 3.67 11.87", "H -4.42 2.68 11.82", "H -5.12 4.22 11.32", "H -3.71 3.76 14.03", "H -4.42 5.28 13.50", "H -6.68 4.16 13.35", "H -5.97 2.65 13.93", "H -5.25 3.82 16.06", "H -5.98 5.32 15.48", "H -7.51 2.69 16.00", "H -8.24 4.19 15.40", "H -7.52 5.39 17.50", "H -6.78 3.90 18.10", "H -9.78 4.23 17.45", "H -9.02 2.75 18.06", "H -9.07 5.45 19.54", "H -8.29 3.98 20.14", "H -10.51 2.79 20.12", "H -11.29 4.26 19.53", "H -10.60 5.48 21.61", "H -9.78 4.03 22.20", "H -11.98 2.79 22.24", "H -12.81 4.23 21.62", "H -12.07 4.26 23.24"]}, "run_times": ["rev-vdW-DF2 relaxation of a molecule in VASP, with the learned potential PET-MAD-S choosing the steps, 2 runs (39 atoms): 254 to 431 s each on 32 vCPUs (AMD EPYC).", "single points of a molecule in VASP, in rev-vdW-DF2, optB88-vdW, BEEF-vdW (39 atoms): 370 s on 32 vCPUs (AMD EPYC).", "single points of a molecule in VASP, in r²SCAN+rVV10 (39 atoms): 375 s on 32 vCPUs (AMD EPYC).", "rev-vdW-DF2 relaxation of a molecule in VASP, with the learned potential PET-MAD-S choosing the steps (2 atoms): 160 s on 8 vCPUs (AMD EPYC).", "single points of a molecule in VASP, in rev-vdW-DF2, optB88-vdW, BEEF-vdW (2 atoms): 206 s on 8 vCPUs (AMD EPYC).", "single points of a molecule in VASP, in r²SCAN+rVV10 (2 atoms): 183 s on 8 vCPUs (AMD EPYC).", "search over packings with the learned potential PET-MAD-S and D3, 2 runs (96 to 104 atoms): 470 to 533 s each on 32 vCPUs (AMD EPYC).", "rev-vdW-DF2 relaxation in VASP, with the learned potential PET-MAD-S choosing the steps, 8 runs (96 to 104 atoms): 893 to 11,977 s each on 32 vCPUs (AMD EPYC).", "rev-vdW-DF2 relaxation in VASP, with the learned potential PET-MAD-S choosing the steps, 12 runs (12 to 50 atoms): 860 to 3,074 s each on 16 vCPUs (AMD EPYC, Intel Xeon).", "single points in VASP, in rev-vdW-DF2, optB88-vdW, BEEF-vdW, 5 runs (96 to 104 atoms): 3,487 to 7,068 s each on 32 vCPUs (AMD EPYC).", "single points in VASP, in rev-vdW-DF2, optB88-vdW, BEEF-vdW, 7 runs (12 to 50 atoms): 2,096 to 6,701 s each on 16 vCPUs (AMD EPYC, Intel Xeon).", "single points in VASP, in r²SCAN+rVV10, 6 runs (12 to 104 atoms): 1,385 to 4,501 s each on 32 vCPUs (AMD EPYC).", "single points in VASP, in rev-vdW-DF2, with spin, 2 runs (96 to 104 atoms): 1,348 to 1,444 s each on 32 vCPUs (AMD EPYC).", "search over packings with the learned potential PET-MAD-S and D3 (50 atoms): 272 s on 16 vCPUs (AMD EPYC).", "single points in VASP, in rev-vdW-DF2, with spin (50 atoms): 1,213 s on 16 vCPUs (AMD EPYC)."]}